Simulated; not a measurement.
{"formula": "KBa2ReN4", "space_group": "P2_1", "property": "orbital make-up of the electronic states", "method": {"name": "r²SCAN, with Löwdin's projections of the states", "program": "our DFT code", "known_error": "In our tests on 61 crystals, our DFT code and VASP agreed within 0.05 eV on a centre and 1 point on a share nine times in ten, but another choice of orbitals often changes a share by 10 to 60% of itself, and typically moves a centre by 0.1 eV, or by 0.3 for an early metal's d and 0.7 for a metal's p."}, "notes": ["Our DFT code projects the states on free atoms' orbitals, made orthogonal by Löwdin's method, and our own script averages over energy, so counts and shares are approximate.", "A shell's centre is the mean energy of the middle 80% of its filled states, over all its element's atoms, and its marks are the means around their 10% and 90% points. Its count includes its share of the bonds, so a formally empty shell has one too.", "What a shell has below the lowest energy that is counted, as in the 2s bands of N, O and F, is left out, so its count can be short.", "Energies are from the valence-band top, and states are counted down to −12 eV, or −17 for K 3p and Ba 5p. A shell may have gaps between its marks, so its centre is a mean and needn't be a level. Weight in a distant band can pull a mark far out, and the centre too.", "The shares of the highest filled and the lowest empty state are means over any states that are degenerate with them. Those within 0.3 eV can differ, since a flatter band nearby can outweigh that state.", "The rest of the states lies in shells that aren't named, such as most elements' outer s, or in no orbital, as between the atoms. Most metals' empty p shells aren't projected on, so their neighbours' counts and shares take in part of that weight.", "The empty d shell of Ba is projected on for the shares, and not for the counts.", "The d shell of Ba is wide enough to take in part of the neighbours' states, so its weight in the filled states can be too high.", "These states are calculated without spin–orbit coupling, which would split Ba 5p and Re 5d.", "The remaining notes are on the crystal's structure and ground state.", "The gap in r²SCAN is typically 20 to 30% too narrow, by our tests."], "structure": {"cell": {"a": 6.365, "b": 6.202, "c": 8.169, "beta": 97.92}, "sites": [["K", "2a", 0.2196, 0, 0.197], ["Ba", "2a", 0.2656, 0.4557, 0.4911], ["Ba", "2a", 0.287, 0.5218, 0.9922], ["Re", "2a", 0.2594, 0.981, 0.7242], ["N", "2a", 0.0441, 0.919, 0.8429], ["N", "2a", 0.1562, 0.0096, 0.5086], ["N", "2a", 0.4039, 0.2294, 0.7885], ["N", "2a", 0.4529, 0.7649, 0.7544]], "relaxed_in": "r²SCAN", "starting_structure": "a guess, made by putting other elements into another crystal's structure, and relaxing or resizing it with learned potentials"}, "values": {"filled_shells": {"K 3p": {"electrons_per_atom": 6.0, "centre_eV": -13.56, "lower_mark_eV": -14.1, "upper_mark_eV": -12.9}, "Ba 5p": {"electrons_per_atom": 5.9, "centre_eV": -11.7, "lower_mark_eV": -13.1, "upper_mark_eV": -10.9}, "Re 5d": {"electrons_per_atom": 4.5, "centre_eV": -3.65, "lower_mark_eV": -5.8, "upper_mark_eV": -3.4}, "N 2p": {"electrons_per_atom": 4.3, "centre_eV": -1.71, "lower_mark_eV": -3.7, "upper_mark_eV": -0.2}}, "shares_within_0.3_eV_of_the_valence_band_top_percent": {"N 2p": 90, "Ba 5d": 6, "the rest": 4}, "shares_within_0.3_eV_of_the_conduction_band_bottom_percent": {"Ba 5d": 32, "Re 5d": 32, "N 2p": 22, "the rest": 15}, "shares_of_the_highest_filled_state_percent": {"N 2p": 92, "Ba 5d": 4, "the rest": 3}, "shares_of_the_lowest_empty_state_percent": {"Re 5d": 35, "Ba 5d": 31, "N 2p": 21, "the rest": 14}}, "ground_state": {"method": "r²SCAN", "program": "our DFT code", "energy_above_hull_meV_per_atom": 0, "magnetic_order": "none"}, "notes_on_the_results": {"notes": ["The highest energy at which K 3p holds most of the states is −13.33 eV, with no empty range between that and the next filled states. The highest energy at which Ba 5p holds most of the states is −10.93 eV, and the next band begins 6.90 eV above that."]}, "run_times": {"this_property": ["Our DFT code, r²SCAN single point with density of states, 2 runs (16 atoms, 48 k-points, 567-point k-mesh for the density of states): 47 to 73 s each on 16 vCPUs (AMD EPYC).", "Of these, the runs added for the analysis of the shells (methods run: r²SCAN) used 13 vCPU-minutes.", "Of these, the runs added for the analysis of the band edges (methods run: r²SCAN) used 19 vCPU-minutes.", "A calculation may also rest on runs that weren't added for it."]}}